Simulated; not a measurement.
{"series": "Adsorption of single atoms on fluorinated α-Al₂O₃(0001), with 15.3 bridging F per nm²", "what_changes": "the element", "about": "These values are gathered from the members' own records, and the series may have further members that aren't given here. A pair of members is compared in the methods that have both. The methods disagree on it if two put it in opposite orders, each by more than any stated margin, and it's otherwise too close to tell if one is within that margin. Signs are counted likewise. A percentage is null where the mean size is within the margin. Agreement between methods doesn't show that they're right.", "quantities": [{"quantity": "adsorption energy, in eV", "methods_and_checks": ["Plane-wave PAW DFT, with one adsorbate in a periodic slab's cell. A learned potential proposed the poses, r²SCAN+rVV10 relaxed the best, and the other functionals took its lowest structure, which they relaxed again on metals and left as it was elsewhere, so another form may be lower in them. Each value is for the lowest structure found in which the adsorbate stays whole, counted from the clean slab and the free adsorbate, and is negative for binding. A member that reacted in every start, or in effect in its lowest structure, is missing. Reactions weren't searched for and no barrier was calculated, so a member with no remark on a lower product may be only metastable too. Members can also differ in their cell, as each one's coverage shows, and unlike surfaces in their slab's thickness and in how fully they're ended."], "members": [{"member": "H", "note": "0.7 per nm²; no bond to the surface; its class is unchecked against measurements", "r²SCAN+rVV10": -0.04, "rev-vdW-DF2": -0.05, "RPBE-D3": -0.03, "HSE06-D3": -0.03, "ωB97M-V": 0.01}, {"member": "N", "note": "0.7 per nm²; no bond to the surface; its class is unchecked against measurements", "r²SCAN+rVV10": -0.07, "rev-vdW-DF2": -0.06, "RPBE-D3": -0.07, "HSE06-D3": -0.07, "ωB97M-V": -0.06}, {"member": "O", "note": "0.7 per nm²; no bond to the surface; the search also met a lower product of a reaction, at -0.21 eV in r²SCAN+rVV10; its class is unchecked against measurements", "r²SCAN+rVV10": -0.1, "rev-vdW-DF2": -0.08, "RPBE-D3": -0.07, "HSE06-D3": -0.07, "ωB97M-V": -0.07}, {"member": "F", "note": "0.7 per nm²; F bonded to the surface's Al at 1.62 Å, with 3 Al–O bonds of the slab opened; its class is unchecked against measurements; its own record has a doubt", "r²SCAN+rVV10": -0.91, "rev-vdW-DF2": -1.51, "RPBE-D3": -1.38, "HSE06-D3": -0.16}, {"member": "S", "note": "0.7 per nm²; no bond to the surface; its class is unchecked against measurements", "r²SCAN+rVV10": -0.13, "rev-vdW-DF2": -0.12, "RPBE-D3": -0.13, "HSE06-D3": -0.17, "ωB97M-V": -0.12}, {"member": "Cl", "note": "0.7 per nm²; no bond to the surface; its class is unchecked against measurements", "r²SCAN+rVV10": -0.14, "rev-vdW-DF2": -0.13, "RPBE-D3": -0.12, "HSE06-D3": -0.15, "ωB97M-V": -0.08}, {"member": "Br", "note": "0.7 per nm²; no bond to the surface; its class is unchecked against measurements", "r²SCAN+rVV10": -0.16, "rev-vdW-DF2": -0.14, "RPBE-D3": -0.15, "HSE06-D3": -0.19, "ωB97M-V": -0.11}], "agreement": {"margin": 0.05, "all methods": {"on_each_member's_sign": {"agree": 6, "disagree": 0, "too_close_to_tell": 1}, "on_each_pair's_order": {"agree": 7, "disagree": 0, "too_close_to_tell": 14}}, "rev-vdW-DF2 against r²SCAN+rVV10": {"on_each_member's_sign": {"agree": 6, "disagree": 0, "too_close_to_tell": 1}, "on_each_pair's_order": {"agree": 13, "disagree": 0, "too_close_to_tell": 8}, "mean_difference": -0.0771, "mean_absolute_difference_as_percent_of_the_mean_size": 43.9, "mean_absolute_difference_in_changes_between_members_as_percent_of_their_mean_size": 67.8}, "RPBE-D3 against r²SCAN+rVV10": {"on_each_member's_sign": {"agree": 6, "disagree": 0, "too_close_to_tell": 1}, "on_each_pair's_order": {"agree": 12, "disagree": 0, "too_close_to_tell": 9}, "mean_difference": -0.0571, "mean_absolute_difference_as_percent_of_the_mean_size": 34.8, "mean_absolute_difference_in_changes_between_members_as_percent_of_their_mean_size": 54.8}, "HSE06-D3 against r²SCAN+rVV10": {"on_each_member's_sign": {"agree": 6, "disagree": 0, "too_close_to_tell": 1}, "on_each_pair's_order": {"agree": 10, "disagree": 0, "too_close_to_tell": 11}, "mean_difference": 0.101, "mean_absolute_difference_as_percent_of_the_mean_size": 56.1, "mean_absolute_difference_in_changes_between_members_as_percent_of_their_mean_size": 88.7}, "ωB97M-V against r²SCAN+rVV10": {"on_each_member's_sign": {"agree": 5, "disagree": 0, "too_close_to_tell": 1}, "on_each_pair's_order": {"agree": 5, "disagree": 0, "too_close_to_tell": 10}, "mean_difference": 0.035, "mean_absolute_difference_as_percent_of_the_mean_size": 32.8, "mean_absolute_difference_in_changes_between_members_as_percent_of_their_mean_size": 46.4}}}]}